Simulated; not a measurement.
{"property": "local vibrational modes of a defect", "host": "wurtzite AlN", "formula": "AlN", "defect": "B on a site of Al paired with Li on a site of Al", "symbol": "B_Al–Li_Al", "charge": "-2", "space_group_of_the_host": "P6_3mc", "series": ["Local modes of B on a site of Al paired with another defect, in wurtzite AlN", "Local modes of B_Al–Li_Al in wurtzite AlN, by charge", "Local modes of B_Al–Li_Al(-2) across hosts"], "method": "Every value is calculated by DFT, and not measured, in the plane-wave PAW program VASP 6.6.1, and is in the meta-GGA r²SCAN unless it's under another method's name. The cell has 72 sites, on the lattice of r²SCAN in our DFT code, with one mean-value k-point, a cutoff of 500 eV and the PAW files Al, B_GW, Li_sv_GW and N_GW_new. Its charge has a uniform background, and its forces no correction for that. Each run began with a rough one in PBEsol, from neutral atoms, whose mismatch in charge can set off a BRMIX warning there. The form and spin that it starts from were the lowest at this charge in HSE06, in a search of many sites, shapes and spins in our DFT code, on an earlier build, in which this charge is stable for some Fermi levels. That leaves out states whose carrier spreads into the host's bands. Such a search misses a lower form in about 4% of cases. r²SCAN relaxed that start, and moved the light atom (B#1) by ±0.02 Å along three axes. The other force constants began as the perfect supercell's in r²SCAN, with guessed springs for new bonds. Those that a local mode needs were then calculated, by further moves along it, until at least 95% of it lay along calculated moves. That analysis is by our own code. To compare methods, the screened hybrid HSE06 and the GGAs PBEsol and RPBE were each set to relax the defect in that cell, and to move it there along the highest of those modes, up to three (only the highest of a degenerate set), allowing for a small change in their shape. All keep that one lattice. Each method's own would change its values. There is no dispersion term, spin–orbit coupling, temperature or zero-point expansion of the lattice.", "lab_check": "For modes of heavier atoms, r²SCAN passed a check against 45 measured lines in semiconductors, with none in an oxide. It found no mode for one. Its harmonic values of the rest were 2.0% off on average and 9% at worst, and its changes between defects in one host were 8% off, with the right sign in 269 of the 270 that were over 3%. HSE06 was about 2% off, and PBEsol and RPBE 3 to 4% too low. Over both H and heavier atoms, 45 isotope shifts were 4.6% off. Most of the measured lines were read in abstracts, reviews and tables, and no mode in a gap of the host's bands was among them.", "known_error": "In 95 defects in oxides, nitrides and other crystals with wide gaps, a cell of about twice this size changed local modes by 0.5% on average and 2.6% at most, but for one that relaxed otherwise. A 2×2×2 k-mesh changed those of about 120 defects by 0.2% on average and 3% at most. Harder PAW files at 950 eV changed 115 defects' modes by 0.5% on average and 7% at most. Moving every atom changed three defects' by at most 0.2%. A mode near a band's edge can count as local in one cell and not in another, and one can be missed if it's weakly localised, above all in a gap, or if it lies mostly on a displaced neighbour. Under 1,000 cm⁻¹ HSE06's values, which come from its forces, are now and then rough. ", "definitions": "A local mode here lies outside the perfect crystal's phonon bands (over 1% above their top, or in a gap and 2.5% clear of them), and has at least 30% of its kinetic energy on the light atoms and their neighbours. The defect's other atoms may have modes of their own, which are given apart, and only where they were calculated and lie over 2% above the bands. The point group is that of the atoms within about 3 Å of the defect, to 0.05 Å. Modes that it makes degenerate are given as one, at their mean, since the cell's shape and its k-points can split them, and can lower the point group too. Wavenumbers are harmonic unless they're called anharmonic, and are for each element's commonest isotope. Whether a mode shows in infrared absorption or Raman scattering isn't calculated. A light atom's force constants and own wavenumbers are with every other atom held, along its three principal axes, and aren't lines of a spectrum. Its quartiles are those of the wavenumbers among which its kinetic energy along that axis is shared once all atoms move. Inside the host's bands these are rough, since they rest mostly on the perfect crystal's force constants, and are no sharp lines. A small v is a vacancy.", "structure_in_r²SCAN": {"shape": "One B lies on a 4-fold site of Al, with 4 N at 1.54 to 1.74 Å. One Li lies on a 4-fold site of Al, with 4 N at 2.01 to 2.12 Å. Those two atoms are 3.05 Å apart.", "point_group": "C1", "atoms_Å": {"B#1": "0.000 0.000 0.000", "N#2": "-1.199 -0.795 -0.554", "N#3": "0.034 0.046 1.701", "N#4": "1.463 -0.762 -0.533", "N#5": "0.025 1.655 -0.540", "Li#6": "-3.047 0.079 0.004"}, "largest_force_left_eV/Å": 0.008}, "electrons_in_r²SCAN": {"net_spin_μB": 0, "least_gap_within_one_spin_at_the_k_point_eV": 5.02, "energies_of_other_net_spins_above_it_unrelaxed_eV": {"2 μB": 5.19}}, "top_of_the_host's_phonon_bands_in_r²SCAN": "898 cm⁻¹, from the force constants of a perfect cell of 160 sites. Those lack the long-range field of the longest longitudinal optical waves, which may lie higher, or in a gap. Without that field a gap among the optical bands can also close, and a mode in it then isn't listed.", "local_modes": [{"r²SCAN_wavenumber_cm⁻¹": 915, "degeneracy": 1, "lies": "2% above the host's phonon bands, but so near them that the longest longitudinal optical waves, which the cell lacks, may reach it", "motion": "It mainly stretches N#2–B#1.", "shares_of_its_kinetic_energy": {"B#1": 0.36, "N#2": 0.28, "N#4": 0.03, "N#3": 0.03, "N#5": 0.02}, "moves_for_a_longest_of_1": {"B#1": "0.73 0.56 0.39", "N#2": "-0.53 -0.50 -0.30", "N#3": "-0.14 -0.15 0.14", "N#4": "-0.01 -0.22 -0.14", "N#5": "-0.12 0.09 -0.17", "Li#6": "0.00 0.08 0.04"}, "changes_of_bonds_with_those_moves": {"B#1–N#2": 1.78, "B#1–N#3": -0.28, "B#1–N#4": -0.12, "B#1–N#5": -0.28}, "direction_of_B#1's_move": "67° from the c axis", "isotopes_in_r²SCAN": [{"change": "¹⁰B in place of ¹¹B at B#1", "wavenumber_cm⁻¹": 933, "shift_cm⁻¹": 17.6}, {"change": "¹⁵N in place of ¹⁴N at N#2", "no_value": "It then mixes with other modes, or no longer counts as local."}], "by_method_cm⁻¹": {"r²SCAN": 915, "HSE06": 924, "PBEsol": 904, "RPBE": 904}, "methods'_range_as_%_of_their_mean": 2.3}], "light_atoms_in_r²SCAN": [{"atom": "B#1", "neighbours_Å": {"N#2": 1.542, "N#3": 1.702, "N#4": 1.734, "N#5": 1.742}, "principal_axes": [{"axis": "-0.75 -0.50 -0.43", "force_constant_eV/Å²": 21.8, "own_wavenumber_cm⁻¹": 734, "quartiles_cm⁻¹": [560, 740, 920]}, {"axis": "-0.25 -0.38 0.89", "force_constant_eV/Å²": 13.3, "own_wavenumber_cm⁻¹": 573, "quartiles_cm⁻¹": [460, 480, 680]}, {"axis": "-0.61 0.78 0.16", "force_constant_eV/Å²": 11.1, "own_wavenumber_cm⁻¹": 524, "quartiles_cm⁻¹": [360, 450, 590]}]}], "bonds_by_method_Å": {"B#1–N#2": {"r²SCAN": 1.542, "HSE06": 1.548, "PBEsol": 1.551, "RPBE": 1.552}}, "host_crystal": {"primitive_cell_Å": ["3.1071 0.0000 0.0000", "-1.5536 2.6908 0.0000", "0.0000 0.0000 4.9789"], "supercell_matrices": {"72 sites": [[-3, -1, -1], [3, 1, -1], [0, -3, 1]]}}, "run_times": ["r²SCAN relaxation, force constants and local modes, in VASP, in the small cell (72 atoms): 2,604 s on 16 vCPUs (Intel Xeon).", "HSE06 relaxation and displacements, in VASP, in the small cell (72 atoms): 810 s on 16 vCPUs (AMD EPYC).", "PBEsol relaxation and displacements, in VASP, in the small cell (72 atoms): 153 s on 16 vCPUs (AMD EPYC).", "RPBE relaxation and displacements, in VASP, in the small cell (72 atoms): 252 s on 16 vCPUs (AMD EPYC).", "r²SCAN single point at another spin, in VASP, in the small cell (72 atoms): 173 s on 16 vCPUs (Intel Xeon)."]}